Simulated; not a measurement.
{"material": "amorphous Ga₁₄As₇Te₇₉", "family": "chalcogenide glasses", "design": {"Ge": 0, "As": 7, "Sb": 0, "Si": 0, "Ga": 14, "chalcogens": {"Te": 100}}, "nominal_atomic_percent": {"Ga": 14, "As": 7, "Te": 79.0}, "method": "One small cell of this glass, which a learned potential quenched from the melt. r²SCAN-D3 in the DFT code relaxed the atoms without spin, in a cell whose volume the potential had set, and HSE06 was run on the result. A gap lies between a cell's highest filled and lowest empty levels at Γ. The gap without tail states leaves about four orbitals per hundred atoms out of each band. The formation energy is from the elements' crystals, with no correction. The quench is many orders of magnitude faster than any real melt's, and the glass has no hydrogen or pores, so a deposited film may be denser or lighter. This composition may crystallise or unmix when it is really melted. In tests r²SCAN-D3 lowered the potential's resting cells by 20 to 75 meV/atom, so the potential's structures are approximate.", "check_against_measurements": "None of these values has been checked against measurements.", "atoms_in_the_cell": {"As": 6, "Ga": 12, "Te": 65}, "shows_crystalline_order": false, "formation_energy_ev_per_atom": -0.04, "r2scan_gap_ev": 0.378, "r2scan_gap_without_tail_states_ev": 0.897, "hse06_gap_ev": 0.587, "hse06_gap_without_tail_states_ev": 1.212, "relaxation": {"converged": true, "steps": 56, "energy_change_ev": -3.678, "largest_force_left_ev_per_angstrom": 0.031}, "structure_from_the_learned_potential": {"cubic_cell_side_angstrom": 14.252, "positions_angstrom": {"As": [[6.701, 10.788, 0.258], [7.858, 7.183, 9.724], [5.089, 11.893, 3.712], [13.712, 10.426, 1.233], [8.449, 3.672, 0.841], [4.989, 9.147, 8.07]], "Ga": [[2.216, 4.449, 4.304], [7.949, 13.451, 5.642], [12.964, 10.792, 11.514], [0.553, 3.48, 11.741], [6.757, 0.716, 8.988], [10.243, 2.039, 3.844], [13.21, 3.996, 2.317], [4.1, 7.675, 4.349], [7.73, 4.062, 11.301], [0.098, 7.506, 3.71], [1.99, 2.598, 7.604], [13.569, 12.887, 8.316]], "Te": [[7.727, 2.27, 3.005], [10.222, 0.445, 11.912], [3.893, 3.535, 6.093], [3.803, 12.369, 12.073], [12.725, 1.057, 9.041], [1.285, 4.539, 9.352], [12.09, 2.761, 0.267], [0.857, 13.401, 6.211], [3.612, 8.974, 10.331], [7.683, 6.027, 1.728], [3.482, 11.112, 7.126], [9.264, 6.151, 11.697], [11.649, 0.359, 2.402], [7.052, 12.397, 9.515], [1.331, 9.618, 13.808], [4.287, 10.984, 1.351], [0.482, 14.04, 0.142], [7.495, 12.765, 3.149], [5.268, 7.029, 13.858], [4.129, 6.964, 6.875], [14.23, 0.934, 11.374], [11.444, 4.3, 4.211], [7.605, 5.142, 4.538], [12.58, 4.641, 12.526], [14.083, 6.307, 1.418], [4.752, 1.834, 10.29], [12.403, 7.431, 8.518], [12.749, 4.695, 8.712], [14.171, 1.784, 6.09], [10.752, 10.611, 10.165], [3.096, 0.422, 13.546], [0.717, 11.963, 10.341], [2.093, 9.304, 3.678], [0.989, 2.478, 3.07], [8.934, 2.151, 9.779], [11.54, 12.793, 4.629], [6.533, 3.081, 13.397], [6.312, 8.957, 3.69], [8.146, 3.736, 7.147], [7.938, 7.715, 5.656], [11.628, 11.278, 7.629], [12.39, 9.094, 4.457], [3.612, 14.25, 3.75], [3.768, 5.71, 2.672], [9.906, 10.197, 13.587], [2.871, 6.404, 12.533], [6.218, 0.969, 6.425], [10.229, 0.562, 6.126], [12.204, 11.996, 13.824], [6.159, 9.182, 12.383], [2.458, 3.841, 13.488], [0.48, 5.833, 5.634], [5.976, 5.367, 9.831], [2.925, 0.463, 8.797], [11.347, 8.041, 0.339], [0.873, 12.382, 2.355], [8.883, 14.221, 14.229], [10.306, 8.16, 2.943], [13.713, 8.3, 12.161], [9.537, 6.069, 7.908], [7.81, 11.292, 7.118], [0.802, 8.498, 9.273], [6.544, 12.984, 13.027], [4.77, 1.335, 1.675], [1.16, 9.726, 6.595]]}}, "structure_relaxed_by_dft": {"cubic_cell_side_angstrom": 14.252, "positions_angstrom": {"As": [[6.972, 11.374, 0.046], [7.616, 7.023, 9.302], [5.253, 12.126, 3.756], [14.056, 10.287, 0.987], [8.904, 3.588, 0.573], [5.43, 9.488, 8.167]], "Ga": [[2.033, 4.884, 5.083], [7.846, 13.54, 5.744], [12.783, 10.176, 11.725], [14.205, 3.046, 11.729], [6.625, 0.597, 9.089], [10.427, 2.288, 3.999], [13.228, 4.24, 2.842], [4.277, 7.908, 4.135], [7.665, 4.038, 11.05], [0.087, 7.926, 4.009], [1.876, 2.466, 7.834], [13.53, 12.495, 8.24]], "Te": [[7.959, 2.539, 2.871], [10.265, 0.534, 11.614], [3.714, 3.783, 6.649], [3.364, 12.169, 12.804], [12.69, 0.629, 9.064], [0.85, 4.346, 9.566], [11.994, 3.262, 0.738], [0.902, 13.128, 6.269], [3.917, 8.806, 10.336], [8.319, 6.091, 1.128], [3.966, 11.544, 7.422], [9.099, 6.204, 11.332], [11.586, 0.663, 2.225], [7.089, 12.315, 9.676], [1.68, 9.538, 13.447], [4.659, 10.96, 1.398], [0.229, 0.366, 0.864], [7.709, 12.81, 3.232], [5.4, 5.662, 13.79], [4.668, 7.431, 6.699], [13.888, 0.4, 11.588], [11.481, 4.529, 4.717], [7.532, 5.211, 3.912], [11.933, 4.31, 11.849], [0.294, 6.416, 1.833], [4.673, 1.698, 10.472], [12.178, 8.423, 8.367], [12.338, 4.893, 9.07], [14.073, 1.717, 6.282], [10.464, 10.008, 10.468], [2.689, 0.594, 13.525], [0.501, 11.381, 10.363], [2.214, 9.598, 3.706], [0.978, 2.755, 3.829], [8.849, 2.059, 9.704], [11.433, 12.874, 4.445], [6.552, 3.142, 13.328], [6.356, 8.863, 2.811], [7.955, 3.815, 6.513], [8.291, 8.045, 5.009], [11.536, 10.963, 7.461], [12.425, 9.709, 3.838], [3.758, 0.091, 3.691], [3.324, 5.736, 2.985], [9.603, 9.772, 13.174], [3.163, 5.247, 12.218], [6.095, 0.977, 6.57], [10.217, 0.535, 6.045], [12.259, 11.591, 13.851], [6.841, 9.203, 12.816], [1.492, 3.634, 13.788], [0.341, 6.582, 6.192], [5.877, 5.08, 9.485], [2.759, 0.344, 9.008], [12.101, 7.247, 0.453], [1.02, 12.344, 2.163], [8.68, 0.301, 13.806], [10.303, 8.207, 2.922], [13.753, 7.751, 12.457], [9.333, 6.099, 7.39], [7.904, 11.331, 7.149], [1.306, 8.758, 9.495], [6.179, 13.341, 12.769], [4.511, 1.296, 1.417], [1.827, 10.098, 6.569]]}}, "run_times": ["a learned potential's quench at 0.5 K/ps in LAMMPS, 4 melts to a run, 4 runs (400 atoms): 3,844 to 3,892 s each on 4 vCPUs (Intel Xeon).", "a learned potential's quench of 6 small cells in LAMMPS (78 atoms): 267 s on 4 vCPUs (AMD EPYC).", "r²SCAN-D3 relaxation, 6 runs (77 to 83 atoms): 457 to 760 s each on 16 vCPUs (AMD EPYC, Intel Xeon).", "r²SCAN-D3 single point, 6 runs (77 to 83 atoms): 12 to 41 s each on 16 vCPUs (AMD EPYC, Intel Xeon).", "HSE06 single point, 6 runs (77 to 83 atoms): 31 to 64 s each on 16 vCPUs (AMD EPYC, Intel Xeon)."]}